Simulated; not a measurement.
{"material": "P-3m1 SrZn₂As₂(0001) on P6₃/mmc InSe(0001)", "family": "junctions of semiconductors and insulators", "design": {"substrate": "InSe", "film": "SrZn2As2", "fit": 1}, "method": "One abrupt interface between two stoichiometric slabs in vacuum, at 0 K, with the film strained to the substrate. Indices are on the axes of each space group's standard setting. Each crystal was relaxed beforehand in r²SCAN+rVV10 in VASP. The learned potential PET-MAD ranked its faces and endings, and with D3 chose the arrangement, and but for magnetic metals and some other magnets set the film's thinning and inner displacements and each slab's far face, which DFT holds as they are. r²SCAN+rVV10 in our DFT code (PAW, 480 eV, dipole correction) relaxed up to 6 Å on each side of the interface, and the same atoms of each slab alone, for up to three pairs of endings. The values are those of the pair with the highest work of separation less the cost of its two cuts, which is the potential's less what the bare slabs gain in DFT. Band edges are those of the unstrained bulk crystals in HSE06, plus any spin–orbit shift from r²SCAN in VASP, lined up by the atoms' potentials in each slab's middle, and followed to the interface along any field there.", "check_against_measurements": {"summary": "The valence offsets were compared with published measurements on 103 pairs, whatever face was measured, and the conduction offsets on 40, many of them derived from measured gaps. They were 0.91 and 0.93 eV off (root mean square). Half of the valence offsets were within 0.38 eV, but 19 missed by over 1 eV, and the worst by 3.9 eV. Sorted afterwards, those with a face that is said to be made neutral by a partly filled plane, or with a warning of a field, did no better than predicting no change, and those with a gap of over 6 eV were about 1.2 eV off. The work and the dipole are unchecked. About a fifth of the library was added after this comparison: most of its magnets, ordered alloys and semimetals, every crystal of over 24 atoms, and those with Pr, Nd or a noble gas.", "properties": {"valence offset": {"bar": "missed, with a mean error in a change of 0.92 eV, against a bar of 0.35 and 1.76 for predicting no change", "least_change_taken_as_resolved": "0.95 eV"}, "conduction offset": {"bar": "missed, with a mean error in a change of 0.70 eV, against a bar of 0.35 and 1.42 for predicting no change", "least_change_taken_as_resolved": "0.95 eV"}}}, "warnings": ["Nothing tests how far the two crystals would react in time, or whether this interface could be grown. Other faces, endings or oxygen contents can give very different values."], "caution": "Some of these results are doubtful; see the notes after them.", "substrate": {"formula": "InSe", "space_group": "P6_3/mmc", "lattice_lengths_A": [4.026, 4.026, 16.911], "face": "(0001)", "cells_in_the_ending": 1, "outer_planes_before_relaxing": "Se, In at 1.3 Å", "on_the_relaxed_bare_face": "each element's outermost atom lies at a depth of 0.0 Å for Se and 1.3 Å for In", "hse06_gap_eV": 1.12, "r2scan_rvv10_gap_without_spin_orbit_coupling_eV": 0.81, "spin_orbit_coupling_included": true, "bare_ionisation_energy_eV": 5.69, "bare_electron_affinity_eV": 4.57}, "film": {"formula": "SrZn2As2", "space_group": "P-3m1", "lattice_lengths_A": [4.202, 4.202, 7.247], "face": "(0001)", "cells_in_the_ending": 1, "outer_planes_before_relaxing": "Zn, As at 0.7 Å, Sr at 2.7 Å", "on_the_relaxed_bare_face": "each element's outermost atom lies at a depth of 0.0 Å for Zn, 0.4 Å for As and 2.6 Å for Sr", "note": "The lattice lengths are the unstrained crystal's, and the bare levels the strained film's.", "hse06_gap_eV": 1.09, "r2scan_rvv10_gap_without_spin_orbit_coupling_eV": 0.73, "spin_orbit_coupling_included": true, "bare_ionisation_energy_eV": 4.56, "bare_electron_affinity_eV": 3.48}, "fit": "1 cell of SrZn₂As₂(0001) on 1 of InSe(0001), with [1-210] along [11-20], in 14.0 Å² and 32 atoms; the film is strained by −4.2% and −4.2% in the plane and +2.6% along its normal", "values": {"valence_offset_eV": 1.28, "conduction_offset_eV": 1.24, "work_of_separation_J_per_m2": 0.48, "shortest_distance_across_A": 2.7, "interface_dipole_eV": 0.15, "alignment": "a broken gap (type III), with the lower conduction edge in InSe and the higher valence edge in SrZn₂As₂"}, "standard_errors": {"valence_offset_eV": 0.2, "conduction_offset_eV": 0.2, "interface_dipole_eV": 0.2}, "definitions": {"valence_offset_eV": "The film's valence edge less the substrate's.", "conduction_offset_eV": "The film's conduction edge less the substrate's.", "work_of_separation_J_per_m2": "The energy to part the interface into two relaxed slabs, with the film still strained.", "shortest_distance_across_A": "The shortest distance between an atom of the substrate and one of the film.", "interface_dipole_eV": "How far joining raises the film's levels against the substrate's, from where a common vacuum level puts them.", "standard_errors": "Rough allowances for tied endings, a field in a slab, charge in r²SCAN's bands or a semimetal's gap on the k-mesh. They aren't statistical, and leave out the method's own error."}, "search": ["the learned potential PET-MAD, with D3's dispersion, relaxed 32 placings, and has a work of separation of 0.68 J/m² for this one", "InSe ends, before relaxing and in one cell of its face, in Se, In at 1.3 Å", "SrZn₂As₂ ends, before relaxing and in one cell of its face, in Zn, As at 0.7 Å, Sr at 2.7 Å"], "other_endings": [], "bonding": "shortest distance across 2.70 Å (Zn–Se, the film's atom first); contacts within 1.17 times their covalent radii and 0.7 Å of both atoms' shortest: Zn–Se 7.1 per nm² at 2.70 Å", "structure": {"cell_A": [[4.026, 0.0, 0.0], [-2.013, 3.486, 0.0], [0.0, 0.0, 67.2]], "symbols": "Se In In Se Se In In Se Se In In Se Zn As Sr As Zn Zn As Sr As Zn Zn As Sr As Zn Zn As Sr As Zn", "substrate_atoms": 12, "positions_from_the_learned_potential_A": [[0.01, 2.33, 7.38], [2.02, 1.17, 8.64], [2.01, 1.16, 11.44], [0.0, 2.32, 12.71], [2.01, 1.16, 15.84], [0.0, 2.32, 17.11], [0.0, 2.32, 19.9], [2.01, 1.16, 21.17], [0.0, 2.32, 24.29], [2.01, 1.16, 25.55], [2.02, 1.14, 28.34], [0.01, 2.31, 29.64], [2.01, 3.46, 59.82], [0.0, 2.3, 59.41], [2.01, 1.14, 57.26], [2.01, 3.46, 55.24], [0.0, 2.3, 54.46], [2.01, 3.46, 52.62], [0.0, 2.3, 51.84], [2.01, 1.14, 49.82], [2.01, 3.46, 47.8], [0.0, 2.3, 47.02], [2.01, 3.46, 45.18], [0.0, 2.3, 44.4], [2.01, 1.14, 42.38], [2.01, 3.46, 40.36], [0.0, 2.3, 39.58], [2.01, 3.46, 37.74], [0.0, 2.3, 36.99], [2.01, 1.14, 34.92], [2.01, 3.46, 32.91], [-0.0, 2.3, 32.27]], "relaxed_positions_A": [[0.01, 2.33, 7.38], [2.02, 1.17, 8.64], [2.01, 1.16, 11.44], [0.0, 2.32, 12.71], [2.01, 1.16, 15.84], [0.0, 2.32, 17.11], [0.0, 2.32, 19.9], [2.01, 1.16, 21.17], [0.0, 2.32, 24.29], [2.01, 1.16, 25.55], [2.02, 1.15, 28.34], [0.0, 2.32, 29.61], [2.01, 3.47, 59.82], [0.0, 2.3, 59.41], [2.01, 1.14, 57.26], [2.01, 3.47, 55.24], [0.0, 2.3, 54.45], [2.01, 3.47, 52.62], [0.0, 2.3, 51.83], [2.01, 1.14, 49.82], [2.01, 3.47, 47.8], [0.0, 2.3, 47.02], [2.01, 3.47, 45.18], [0.0, 2.3, 44.4], [2.01, 1.14, 42.38], [2.01, 3.47, 40.36], [0.0, 2.3, 39.58], [2.01, 3.47, 37.74], [-0.0, 2.31, 36.98], [2.01, 1.14, 34.94], [2.01, 3.47, 32.88], [-0.0, 2.31, 32.31]], "largest_force_eV_per_A": 0.01}, "notes_on_the_results": {"warnings": ["The slab of InSe carries a field, by which its levels are put 0.15 eV lower at the interface than in its middle. The values are less sure for that.", "In r²SCAN's narrower gaps the two crystals' bands overlap, so charge that passes between them may make the offsets too small."]}, "run_times": ["structure search with the learned potential PET-MAD and D3 (32 atoms): 70 s on 16 vCPUs (Intel Xeon).", "r²SCAN+rVV10 potentials and edges of a bulk crystal in our DFT code, 2 runs (5 to 8 atoms): 5 to 8 s each on 16 vCPUs (AMD EPYC, Intel Xeon).", "HSE06 band edges of a bulk crystal in our DFT code, 2 runs (5 to 8 atoms): 7 to 14 s each on 16 vCPUs (AMD EPYC, Intel Xeon).", "r²SCAN+rVV10 relaxation of a slab in our DFT code, 3 runs (12 to 32 atoms): 28 to 150 s each on 16 vCPUs (Intel Xeon).", "r²SCAN+rVV10 single point of a slab in our DFT code, 3 runs (12 to 32 atoms): 14 to 67 s each on 16 vCPUs (Intel Xeon)."]}